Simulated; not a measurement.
{"property": "nucleation of a metal on a surface: a small cluster, flat against heaped", "metal": "Fe", "atoms": 2, "substrate": "monolayer MoS₂", "series": ["Fe clusters on monolayer MoS₂, by the number of atoms", "Clusters of 2 atoms on monolayer MoS₂, by the metal", "Clusters of 2 Fe atoms, by the substrate"], "slab": "It's one free-standing layer. Its cell has 48 atoms.", "method": "Plane-wave PAW DFT in our DFT code, with a dipole correction, a 2×2 k-mesh and 0.03 eV of Gaussian smearing, from which the energies are extrapolated to none. r²SCAN+rVV10 (cutoff 510 eV) chose the structures. PBEsol (420 eV) and rev-vdW-DF2 (420 eV) relaxed those again wherever they give a value, with no wider search. Each of these has its own lattice constant. HSE06+D3(BJ) (420 eV) gives single points on r²SCAN+rVV10's structures. In our DFT code each final energy had a search for lower electronic states with collinear spins, which doesn't try every magnetic order. There is no spin–orbit, zero-point or thermal term, and no vibrations were calculated. The free atom is in each method's lowest state, which needn't be the real atom's.", "search": "The learned potentials PET-MAD-S v1.6.0 and PET-OMat-S v1.0.0 (with D3) and a third one relaxed 350 random, grown and altered starts, and any that split or came within 4.3 Å of its periodic image was dropped. r²SCAN+rVV10 at 450 eV on a 1×1 k-mesh shifted off Γ began to relax 17 of their low structures, and went on with 8, of which 3 had the full settings. A potential also chose some of the relaxations' steps, but every structure here ends on DFT's own forces (at most 0.06 eV/Å, or 0.08 in the other relaxed methods).", "definitions": "A cluster is heaped if an atom sits on top of others, or stands over 1.2 Å above one and clearly further from the slab, so an upright one counts. Any other is called flat, and can be tilted, puckered or even three-dimensional. Either may be a saddle. One under which a bond of the slab has parted counts apart, as reacted. Reactions, alloying and defects weren't searched for. But for their difference, the energies are of the lower of flat and heaped, and a positive binding is a gain.", "known_errors": "This method missed our own marks against measurements. In r²SCAN+rVV10, dimers' binding on metals had a median error of 47% (0.09 eV; always guessing the measured median gives 34%), too strong in 6 of 14, with the right sign in 10 of 11 changes over 0.1 eV. Lone atoms' binding, nearly all on metals, had a median error of 26% (0.53 eV; always guessing the measured median gives 15%), too strong in 21 of 26, with the right sign in 48 of 62 changes over 0.1 eV. Whether the flat cluster of six is the lower gave the observed wetting in 50 of 59 pairs, and wrongly said 'wets' in 9 and 'does not wet' in 0, while guessing that metals alone are wetted gets 50. No nitride, silica or passivated face was among these. A search of twice the effort from another seed, on 25 random pairs of this sort, ended over 0.1 eV lower for 8 of 129 structures and as much higher for 1 (by at most 1.2 eV, or 11% of that one's binding against free atoms). It found 6 forms that the first hadn't, and missed 3. With a denser mesh (and a metal one layer thicker) or a wider sheet, the binding per atom of 12 clusters of four against free atoms moved by at most 0.09 eV (2%). Heaped less flat moved by at most 0.11 eV (10% of its mean size), but for one case whose new search missed the lowest heap, by 2.0 eV.", "doubts": ["Some of these results are doubtful; see the notes after them."], "energies_eV": {"heaped less flat, for the whole cluster (positive if flat is lower)": {"r²SCAN+rVV10": 0.52, "HSE06+D3(BJ)": 0.21}, "binding per atom, against lone adatoms": {"r²SCAN+rVV10": 0.16, "PBEsol": 0.32, "rev-vdW-DF2": 0.28, "HSE06+D3(BJ)": 0.21}, "binding of the last atom, against a lone adatom": {"r²SCAN+rVV10": 0.31, "PBEsol": 0.64, "rev-vdW-DF2": 0.55, "HSE06+D3(BJ)": 0.43}, "energy per atom over the bulk metal": {"r²SCAN+rVV10": 2.66, "PBEsol": 2.46, "rev-vdW-DF2": 2.47}, "binding per atom, against free atoms": {"r²SCAN+rVV10": 2.22, "PBEsol": 3.19, "rev-vdW-DF2": 2.56, "HSE06+D3(BJ)": 1.4}}, "agreement_on_the_sign": {"heaped less flat, for the whole cluster (positive if flat is lower)": "all 2 methods agree", "binding per atom, against lone adatoms": "all 4 methods agree"}, "changes_of_form": ["In PBEsol the heaped cluster became flat.", "In rev-vdW-DF2 the heaped cluster became flat."], "reacted_over_the_lowest_intact_in_r²SCAN+rVV10_eV": -1.33, "structures_in_r²SCAN+rVV10": {"surface_cell_ang": [[12.69, 0.0], [6.34, 10.99]], "flat": {"shape": "a line", "raised_atoms": 0, "distances_between_neighbours_ang": [2.66], "each_atom's_nearest_in_the_slab_ang": ["S 2.07, S 2.13, S 2.34", "S 2.07, S 2.14, S 2.34"], "heights_over_the_clean_slab's_highest_atom_but_H_ang": [1.1, 1.1], "largest_move_of_a_slab_atom_but_H_ang": 0.28, "bader_charge_e": 1.22, "atoms'_Hirshfeld_moments_muB": [2.4, 2.4], "moment_of_the_cell_muB": 4.0, "highest_filled_and_lowest_empty_level_on_the_mesh_from_the_vacuum_eV": [-4.49, -3.93], "binding_within_the_cluster_lifted_off_and_frozen_eV": 1.52, "binding_of_that_frozen_cluster_to_the_slab_eV": 2.93, "distance_to_its_periodic_image_ang": 10.0, "atoms_from_its_middle_ang": ["Fe 0.66 1.15 0.00", "Fe -0.66 -1.15 0.00"], "nearest_slab_atoms_ang": ["S 1.09 -0.63 -0.98", "S -0.82 2.30 -1.01", "S -2.40 -0.44 -1.02", "S -0.72 -3.24 -1.05", "S 2.45 2.24 -1.06", "Mo 0.86 1.31 -2.66", "Mo -0.70 -1.39 -2.66"]}, "heaped": {"shape": "a line", "raised_atoms": 1, "distances_between_neighbours_ang": [2.19], "each_atom's_nearest_in_the_slab_ang": ["S 3.80", "S 2.21, S 2.22, S 2.24"], "heights_over_the_clean_slab's_highest_atom_but_H_ang": [3.38, 1.19], "largest_move_of_a_slab_atom_but_H_ang": 0.15, "bader_charge_e": 0.61, "atoms'_Hirshfeld_moments_muB": [3.8, 2.3], "moment_of_the_cell_muB": 6.0, "highest_filled_and_lowest_empty_level_on_the_mesh_from_the_vacuum_eV": [-4.3, -3.76], "binding_within_the_cluster_lifted_off_and_frozen_eV": 1.78, "binding_of_that_frozen_cluster_to_the_slab_eV": 2.14, "distance_to_its_periodic_image_ang": 12.7, "atoms_from_its_middle_ang": ["Fe 0.00 0.03 1.10", "Fe 0.00 -0.03 -1.10"], "nearest_slab_atoms_ang": ["S -1.64 0.94 -2.21", "S 1.65 0.97 -2.21", "S -0.02 -1.98 -2.21", "Mo 0.00 -0.03 -3.77"]}, "reacted": {"shape": "a line", "distances_between_neighbours_ang": [2.3], "each_atom's_nearest_in_the_slab_ang": ["S 2.16, S 2.26, S 2.41", "S 2.19, S 2.30, S 2.48"], "heights_over_the_clean_slab's_highest_atom_but_H_ang": [0.73, 0.57], "slab_bonds_parted": {"Mo–S": 3}, "largest_move_of_a_slab_atom_but_H_ang": 2.46, "bader_charge_e": 1.47, "atoms'_Hirshfeld_moments_muB": [3.2, 3.2], "moment_of_the_cell_muB": 8.0, "highest_filled_and_lowest_empty_level_on_the_mesh_from_the_vacuum_eV": [-5.36, -4.94], "distance_to_its_periodic_image_ang": 10.4, "atoms_from_its_middle_ang": ["Fe -1.15 0.05 0.08", "Fe 1.15 -0.05 -0.08"], "nearest_slab_atoms_ang": ["S 0.08 -0.38 1.81", "S -3.23 -0.40 -0.67", "S 3.33 -0.41 -0.70", "S -1.53 2.31 -0.65", "S 1.68 2.30 -0.65", "Mo 1.73 -1.29 -2.32", "Mo -1.57 -1.26 -2.26", "Mo 0.08 1.40 -2.22", "S 1.65 -3.08 -0.72", "S -1.51 -3.09 -0.70", "Mo -3.13 1.42 -2.26", "Mo 3.26 1.42 -2.28"]}}, "states_in_HSE06+D3(BJ)": {"flat": {"moment_of_the_cell_muB": 4.0, "highest_filled_and_lowest_empty_level_on_the_mesh_from_the_vacuum_eV": [-4.42, -3.57]}, "heaped": {"moment_of_the_cell_muB": 6.0, "highest_filled_and_lowest_empty_level_on_the_mesh_from_the_vacuum_eV": [-4.37, -3.44]}, "clean slab": {"band_edges_from_the_vacuum_on_a_3x3_mesh_through_Gamma_eV": [-6.38, -4.23]}, "D3's_part_of_heaped_less_flat_which_can_jump_with_coordination_eV": 0.32}, "lone_adatom": {"binding_against_the_free_atom_eV": {"r²SCAN+rVV10": 2.07, "PBEsol": 2.87, "rev-vdW-DF2": 2.28, "HSE06+D3(BJ)": 1.18}, "in_r²SCAN+rVV10": {"each_atom's_nearest_in_the_slab_ang": ["S 2.14, S 2.14, S 2.14"], "heights_over_the_clean_slab's_highest_atom_but_H_ang": [1.0], "largest_move_of_a_slab_atom_but_H_ang": 0.16, "bader_charge_e": 0.72, "atoms'_Hirshfeld_moments_muB": [2.4], "moment_of_the_cell_muB": 2.0, "highest_filled_and_lowest_empty_level_on_the_mesh_from_the_vacuum_eV": [-4.88, -3.93]}}, "free_atom's_unpaired_electrons": {"r²SCAN+rVV10": 4.0, "PBEsol": 4.0, "rev-vdW-DF2": 4.0, "HSE06+D3(BJ)": 4.0, "r²SCAN+rVV10 in VASP": 4.0}, "bulk_metal_cohesive_energy_eV": {"r²SCAN+rVV10": 4.88, "PBEsol": 5.66, "rev-vdW-DF2": 5.03}, "clean_slab_in_r²SCAN+rVV10": {"band_edges_from_the_vacuum_on_a_3x3_mesh_through_Gamma_eV": [-6.16, -4.39]}, "notes_on_the_results": {"doubts": ["With 2 Fe a reacted structure lies lower in r²SCAN+rVV10, so the intact ones that the energies use are only metastable."]}, "run_times": ["relaxations with a learned potential, and not DFT, 6 runs (49 to 50 atoms): 1 to 5 s each on one shared H100.", "search for a cluster's structures on the learned potential PET-MAD-S v1.6.0, 2 runs (49 to 50 atoms): 121 to 223 s each on 8 vCPUs (AMD EPYC).", "search for a cluster's structures on the learned potential PET-OMat-S v1.0.0, 2 runs (49 to 50 atoms): 114 to 116 s each on 8 vCPUs (AMD EPYC, Intel Xeon).", "r²SCAN+rVV10 points of a first look at a cluster, in our DFT code, 13 runs (49 to 50 atoms): 201 to 797 s each on 8 vCPUs (AMD EPYC 9755, Intel Xeon).", "r²SCAN+rVV10 points of a first look at a cluster (first steps chosen on PET-MAD-S v1.6.0, corrected to them), in our DFT code, 6 runs (49 to 50 atoms): 150 to 338 s each on 8 vCPUs (AMD EPYC 9755, Intel Xeon).", "r²SCAN+rVV10 points of a first look at a cluster (first steps chosen on PET-OMat-S v1.0.0, corrected to them), in our DFT code, 6 runs (49 to 50 atoms): 184 to 328 s each on 8 vCPUs (AMD EPYC 9755, Intel Xeon).", "r²SCAN+rVV10 points that relax a cluster (first steps chosen on PET-MAD-S v1.6.0, corrected to them), in our DFT code, 3 runs (49 to 50 atoms): 81 to 512 s each on 8 vCPUs (AMD EPYC 9755).", "r²SCAN+rVV10 points that relax a cluster (first steps chosen on PET-OMat-S v1.0.0, corrected to them), in our DFT code, 4 runs (49 to 50 atoms): 94 to 567 s each on 8 vCPUs (AMD EPYC 9755, Intel Xeon).", "r²SCAN+rVV10 points that relax a cluster, in our DFT code, 3 runs (50 atoms): 465 to 2,498 s each on 8 vCPUs (AMD EPYC 9755, Intel Xeon).", "r²SCAN+rVV10 points that relax a cluster, with the search for lower states, in our DFT code, 2 runs (50 atoms): 719 to 1,779 s each on 16 vCPUs (Intel Xeon).", "r²SCAN+rVV10 points that relax a cluster, with the search for lower states (first steps chosen on PET-MAD-S v1.6.0, corrected to them), in our DFT code (50 atoms): 446 s on 16 vCPUs (Intel Xeon).", "PBEsol points that relax a cluster, with the search for lower states, in our DFT code, 2 runs (50 atoms): 211 to 351 s each on 16 vCPUs (AMD EPYC).", "rev-vdW-DF2 points that relax a cluster, with the search for lower states, in our DFT code, 2 runs (50 atoms): 283 to 650 s each on 16 vCPUs (Intel Xeon).", "HSE06+D3(BJ) single point of a cluster on its slab, with the search for lower states, in our DFT code, 3 runs (49 to 50 atoms): 1,566 to 2,252 s each on 32 vCPUs (AMD EPYC, AMD EPYC 9755, Intel Xeon).", "r²SCAN+rVV10 single points of a cluster lifted off its slab, with the search for lower states, in our DFT code, 2 runs (2 atoms): 388 to 430 s each on 8 vCPUs (AMD EPYC 9755).", "r²SCAN+rVV10 scan of a sheet's lattice constant in our DFT code (3 atoms): 13 s on 8 vCPUs (AMD EPYC).", "r²SCAN+rVV10 relaxation of a clean slab in our DFT code (48 atoms): 125 s on 16 vCPUs (AMD EPYC).", "test of whether clusters break a slab's bonds, on the learned potential PET-MAD-S v1.6.0 (52 atoms): 120 s on 4 vCPUs (AMD EPYC).", "test of whether clusters break a slab's bonds, on the learned potential PET-OMat-S v1.0.0 (52 atoms): 98 s on 4 vCPUs (AMD EPYC).", "r²SCAN+rVV10 points that relax a cluster, with the search for lower states (first steps chosen on PET-OMat-S v1.0.0, corrected to them), in our DFT code (49 atoms): 418 s on 16 vCPUs (AMD EPYC 9755).", "PBEsol scan of a sheet's lattice constant in our DFT code (3 atoms): 12 s on 8 vCPUs (AMD EPYC).", "PBEsol relaxation of a clean slab in our DFT code, 2 runs (48 atoms): 7 to 36 s each on 16 vCPUs (AMD EPYC).", "PBEsol points that relax a cluster, with the search for lower states (first steps chosen on PET-OMat-S v1.0.0, corrected to them), in our DFT code (49 atoms): 95 s on 16 vCPUs (Intel Xeon 6975P-C).", "rev-vdW-DF2 scan of a sheet's lattice constant in our DFT code (3 atoms): 16 s on 8 vCPUs (AMD EPYC).", "rev-vdW-DF2 relaxation of a clean slab in our DFT code, 2 runs (48 atoms): 13 to 48 s each on 16 vCPUs (AMD EPYC).", "rev-vdW-DF2 points that relax a cluster, with the search for lower states (first steps chosen on PET-OMat-S v1.0.0, corrected to them), in our DFT code (49 atoms): 94 s on 16 vCPUs (AMD EPYC).", "r²SCAN+rVV10 single point of a clean slab, with the search for lower states, in our DFT code (48 atoms): 134 s on 16 vCPUs (AMD EPYC).", "r²SCAN+rVV10 states of a free atom in our DFT code (1 atoms): 74 s on 8 vCPUs (AMD EPYC).", "r²SCAN+rVV10 relaxation of a bulk metal in our DFT code (1 atoms): 10 s on 8 vCPUs (AMD EPYC).", "r²SCAN+rVV10 single point of a clean slab, for its band edges, in our DFT code (48 atoms): 11 s on one H200.", "PBEsol single point of a clean slab, with the search for lower states, in our DFT code (48 atoms): 35 s on 16 vCPUs (AMD EPYC).", "PBEsol states of a free atom in our DFT code (1 atoms): 20 s on 8 vCPUs (AMD EPYC).", "PBEsol relaxation of a bulk metal in our DFT code (1 atoms): 8 s on 8 vCPUs (AMD EPYC).", "rev-vdW-DF2 single point of a clean slab, with the search for lower states, in our DFT code (48 atoms): 43 s on 16 vCPUs (AMD EPYC).", "rev-vdW-DF2 states of a free atom in our DFT code (1 atoms): 234 s on 8 vCPUs (AMD EPYC).", "rev-vdW-DF2 relaxation of a bulk metal in our DFT code (1 atoms): 9 s on 8 vCPUs (AMD EPYC).", "HSE06+D3(BJ) single point of a clean slab, with the search for lower states, in our DFT code (48 atoms): 298 s on 32 vCPUs (AMD EPYC).", "HSE06+D3(BJ) states of a free atom in our DFT code (1 atoms): 105 s on 8 vCPUs (AMD EPYC 9755).", "HSE06+D3(BJ) single point of a clean slab, for its band edges, in our DFT code (48 atoms): 9 s on one H200."]}